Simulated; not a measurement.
{"formula": "FrICl2", "space_group": "R-3m", "property": "effective masses", "method": {"name": "r²SCAN+rVV10 without spin–orbit coupling or phonons, as the bare bands' conductivity masses, averaged over each edge's carriers at 300 K", "program": "The DFT code and BoltzTraP2 26.3.1", "known_error": "In our tests against HSE06 with spin–orbit coupling, r²SCAN's mean masses were 8% off for the electrons of 12 semiconductors and 13% off for the holes of nine, which were mostly too light."}, "notes": ["A carrier's mass is the harmonic mean over directions.", "The distance to the next band is the least at one k-point, among the states within 0.1 eV of the edge.", "Spin–orbit coupling on its heavy atoms can change the masses markedly.", "Coordinates of k are in the reciprocal axes of the conventional cell.", "The remaining notes are on the crystal's structure and ground state.", "Rough estimates, from structures that learned potentials relaxed, put some other structures of this formula higher, and DFT didn't calculate them.", "Nearly all the compounds of Fr from which the hull is built are copies of like elements' compounds, so a missing competing phase is likelier than usual.", "The gap of a halide in r²SCAN+rVV10 is typically 25 to 35% too narrow, by our tests."], "structure": {"cell": {"a": 6.312, "c": 12.338}, "sites": [["Fr", "3a", 0, 0, 0], ["I", "3b", 0, 0, 0.5], ["Cl", "6c", 0, 0, 0.2928]], "relaxed_in": "r²SCAN+rVV10", "starting_structure": "a guess, made by putting other elements into another crystal's structure, with its cell estimated from like compounds, by learned potentials and a fit to DFT's volumes"}, "values": {"electron_mass_mₑ": 1.0, "electron_masses_by_direction_mₑ": {"in the ab plane": 3.8, "along c": 0.4}, "electron_density_of_states_mass_mₑ": 2.4, "effective_density_of_conduction_states_at_300_K_per_cm3": 9.3e+19, "conduction_bottom_at": "near k = (0, 0, 0.62)", "distance_to_the_next_conduction_band_eV": 3.25, "hole_mass_mₑ": 1.7, "hole_masses_by_direction_mₑ": {"in the ab plane": 2.4, "along c": 1.0}, "hole_density_of_states_mass_mₑ": 4.2, "effective_density_of_valence_states_at_300_K_per_cm3": 2.2e+20, "valence_top_at": "zone-boundary point k = (0, 0.5, 1)", "distance_to_the_next_valence_band_eV": 0.12}, "ground_state": {"method": "r²SCAN+rVV10", "program": "dft", "energy_above_hull_meV_per_atom": 0, "magnetic_order": "none"}, "run_times": {"this_property": ["r²SCAN+rVV10 single point with band energies, 2 runs (4 atoms, 80 k-points): 14 s (bands at 58 k-points) and 27 s (bands at 259 k-points) on 4 vCPUs (Intel Xeon).", "r²SCAN+rVV10 single point with band energies, 3 runs (4 atoms, 80 k-points): from 11 s (bands at 320 k-points) to 15 s (bands at 292 k-points) on 16 vCPUs (Intel Xeon), summing to 40 s.", "BoltzTraP2, band interpolation and Boltzmann transport (4 atoms, 3 bands, 569 irreducible k-points): 7 s on 4 vCPUs (AMD EPYC).", "Together these used 14 vCPU-minutes."]}}